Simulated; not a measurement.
{"property": "how strain changes a point defect's energies", "host": "silicon", "formula": "Si", "defect": "Zn on a site of Si paired with an interstitial Cr", "symbol": "Zn_Si–Cr_i", "method": "Plane-wave PAW DFT, in a supercell of 256 sites with one k-point away from Γ, Gaussian smearing of 0.01 eV and no symmetry, at 0 K and without vibrations, dispersion or spin–orbit coupling. Each charge starts from its own lowest site, structure and spin, which a search of many sites, rebonded shapes and random moves had found in r²SCAN and HSE06, without strain and with an older build. HSE06 relaxed the atoms to 0.005 eV/Å without strain, and to 0.01 at each strain of the series. DD-r²SCAN and r²SCAN each moved the atoms again, without strain. Each method has its own lattice and elastic constants, and its cutoff's middle is 390 eV in HSE06, 570 eV in DD-r²SCAN and 570 eV in r²SCAN. DD-r²SCAN is a dielectric-dependent global hybrid on r²SCAN, whose 8.5% of exact exchange is the inverse of r²SCAN's optical permittivity. G₀W₀ gives only the slope of the host's gap, on r²SCAN's orbitals and lattice and among 6×6×6 k-points, and warned that its gap or screening isn't converged. Each relaxed cell was searched for lower electronic states, with an open shell's net spin held. A strained one starts from the unstrained structure and magnetic order, so another form may come lower under strain. Dipoles come from the stress less the perfect supercell's, averaged over the defect's own symmetry. Charged formation energies have Kumagai and Oba's correction, with r²SCAN's static permittivity and its slope in the strain. Their dipoles take the band edge's own slope, in place of the program's estimated offset.", "known_error": "Against measurements, and as a share of their mean size, HSE06 missed the volumes of 12 dopants in Si, Ge, GaAs and diamond by 20% on average, the pressure shifts of 16 levels in Si, Ge, GaAs and InP by 19%, and the traceless dipoles of 6 defects in Si and diamond by 26%, with every clear sign right. Most of those levels' shifts are largely the band's own. No other host was checked, and so no oxide or nitride.", "definitions": "Strain and stress are positive in tension. The conventional cell's a lies along x and its b in the plane of x and y, and tensors are listed as xx, yy, zz, yz, xz and xy. The elastic dipole is minus the formation energy's slope in the strain, with the atoms' chemical potentials fixed. The relaxation volume is that energy's slope in the pressure, where 1 Å³ is 6.24 meV/GPa. It's the crystal's change of volume at a fixed number of sites. An atom's listed neighbours are only its nearest, and may leave out bonds that are over about a tenth longer. A charged defect's values depend on where its electrons go, and have the Fermi level tied to the valence band's top unless they name the conduction band. Where a strain splits either edge, dipoles and slopes take its mean, while the series takes the highest valence state and the lowest conduction one. Under biaxial strain the crystal is a film on the named plane with a free face, and under uniaxial stress a bar along the named direction with free sides, both by linear elasticity. Slopes are for the printed orientation under each equivalent plane or direction. The series takes at each sign the one that lowers the energy most, as if the defect could turn. Each charge is oriented and turned by itself, so the difference of two charges' printed slopes needn't be a level's.", "notes": [], "host_crystal": {"space_group": "Fd-3m", "a_b_c_Å": {"HSE06": [5.439, 5.439, 5.439], "DD-r²SCAN": [5.438, 5.438, 5.438], "r²SCAN": [5.444, 5.444, 5.444]}, "volume_per_atom_Å3": {"HSE06": 20.11, "DD-r²SCAN": 20.1, "r²SCAN": 20.17}, "bulk_modulus_GPa": {"HSE06": 98, "DD-r²SCAN": 99, "r²SCAN": 97}, "elastic_constants_in_HSE06_GPa": {"C11": 169, "C12": 63, "C44": 81}, "band_gap_eV": {"HSE06": 1.14, "DD-r²SCAN": 1.13, "r²SCAN": 0.77}, "gap_under_pressure_meV_per_GPa": {"HSE06": -17.8, "DD-r²SCAN": -17.0, "r²SCAN": -17.7, "G₀W₀": -15.4}, "dipole_to_add_per_unit_charge_for_the_conduction_band_in_HSE06_eV": [-1.7, -1.7, -1.7, 0.0, 0.0, 0.0]}, "states": [{"charge": 1, "net_spin_μB": 3, "structure_in_HSE06": {"point_group_within_0.04_Å": "3m", "in_words": "One Zn has 1 Si at 2.28 Å, 1 Cr at 2.45 Å and 3 Si at 2.54 Å, and lies 0.29 Å from a site of Si, which in the perfect crystal has 4 neighbours at a mean 2.35 Å. One Cr lies between the sites, with 1 Zn at 2.45 Å, 6 Si at 2.57 to 2.61 Å and 3 Si at 2.86 Å. The largest moments, in μB, are 3.33 on Cr and -0.11 on Zn.", "nearest_atoms_Å": ["Zn -0.71 -0.71 0.71", "Cr 0.71 0.71 -0.71", "Si -2.02 -2.02 2.02", "Si 0.89 0.89 1.89", "Si 0.89 -1.89 -0.89", "Si -1.89 0.89 -0.89", "Si 2.27 2.27 0.59", "Si 2.27 -0.59 -2.27", "Si -0.59 2.27 -2.27", "Si 0.82 0.82 -3.56", "Si 3.56 0.82 -0.82", "Si 0.82 3.56 -0.82"]}, "Bader_charges_and_volumes_in_HSE06": "Zn +0.15 e and 17.2 Å³; Cr +0.77 e and 12.3 Å³", "elastic_dipole_eV": {"HSE06": [6.0, 6.0, 6.0, -2.8, -2.8, 2.8], "DD-r²SCAN": [5.2, 5.2, 5.2, -2.7, -2.7, 2.7], "r²SCAN": [4.4, 4.4, 4.4, -2.6, -2.6, 2.6]}, "relaxation_volume_Å3": {"HSE06": 9.8, "DD-r²SCAN": 8.4, "r²SCAN": 7.3}, "relaxation_volume_with_the_Fermi_level_at_the_conduction_band_Å3": {"HSE06": 6.9, "DD-r²SCAN": 5.7, "r²SCAN": 4.5}, "slopes_of_the_formation_energy": {"meV_per_%_of_biaxial_strain": {"(0 0 1), (0 1 0), (1 0 0)": {"HSE06": -75, "DD-r²SCAN": -66, "r²SCAN": -56}}, "meV_per_%_of_strain_under_uniaxial_stress": {"[1 1 0], [1 0 -1], [0 1 -1]": {"HSE06": -65, "DD-r²SCAN": -59, "r²SCAN": -53}, "[1 -1 0], [0 1 1], [1 0 1]": {"HSE06": -5, "DD-r²SCAN": -2, "r²SCAN": 1}}}}, {"charge": 0, "net_spin_μB": 4, "structure_in_HSE06": {"point_group_within_0.04_Å": "m", "in_words": "One Zn has 4 Si at 2.28 to 2.52 Å and 1 Cr at 2.45 Å, and lies 0.26 Å from a site of Si, which in the perfect crystal has 4 neighbours at a mean 2.35 Å. One Cr lies between the sites, with 1 Zn at 2.45 Å and 9 Si at 2.54 to 2.84 Å. The largest moments, in μB, are 3.46 on Cr.", "nearest_atoms_Å": ["Zn -0.69 -0.69 -0.75", "Cr 0.69 0.69 0.75", "Si -2.04 -2.04 -2.00", "Si 0.80 0.81 -1.95", "Si 0.80 -1.91 0.88", "Si -1.91 0.80 0.88", "Si 2.21 -0.64 2.29", "Si -0.64 2.21 2.29", "Si 2.21 2.21 -0.63", "Si 0.79 3.50 0.82", "Si 3.50 0.79 0.82", "Si 0.78 0.78 3.59"]}, "Bader_charges_and_volumes_in_HSE06": "Zn +0.11 e and 16.8 Å³; Cr +0.77 e and 12.1 Å³", "elastic_dipole_eV": {"HSE06": [4.8, 4.8, 8.3, 1.2, 1.2, 2.5], "DD-r²SCAN": [4.1, 4.1, 7.5, 1.1, 1.1, 2.4], "r²SCAN": [3.4, 3.4, 6.6, 1.0, 1.0, 2.3]}, "relaxation_volume_Å3": {"HSE06": 9.8, "DD-r²SCAN": 8.4, "r²SCAN": 7.4}, "slopes_of_the_formation_energy": {"meV_per_%_of_biaxial_strain": {"(0 0 1)": {"HSE06": -34, "DD-r²SCAN": -26, "r²SCAN": -20}, "(0 1 0), (1 0 0)": {"HSE06": -96, "DD-r²SCAN": -85, "r²SCAN": -75}}, "meV_per_%_of_strain_under_uniaxial_stress": {"[1 1 0]": {"HSE06": -43, "DD-r²SCAN": -38, "r²SCAN": -34}, "[1 -1 0]": {"HSE06": 11, "DD-r²SCAN": 13, "r²SCAN": 15}, "[1 0 -1], [0 1 -1]": {"HSE06": -32, "DD-r²SCAN": -29, "r²SCAN": -24}, "[0 1 1], [1 0 1]": {"HSE06": -57, "DD-r²SCAN": -51, "r²SCAN": -46}}}}, {"charge": -1, "net_spin_μB": 5, "structure_in_HSE06": {"point_group_within_0.04_Å": "3m", "in_words": "One Zn has 1 Si at 2.28 Å, 3 Si at 2.44 Å and 1 Cr at 2.48 Å, and lies 0.21 Å from a site of Si, which in the perfect crystal has 4 neighbours at a mean 2.35 Å. One Cr lies between the sites, with 1 Zn at 2.48 Å, 3 Si at 2.51 Å and 6 Si at 2.68 to 2.77 Å. The largest moments, in μB, are 3.70 on Cr, 0.11 on Si, 0.11 on Si and 0.11 on Si.", "nearest_atoms_Å": ["Zn 0.71 0.72 -0.72", "Cr -0.71 -0.72 0.72", "Si 2.03 2.03 -2.03", "Si 1.96 -0.77 0.77", "Si -0.77 1.96 0.77", "Si -0.77 -0.77 -1.96", "Si 0.68 -2.19 2.19", "Si -2.19 0.68 2.19", "Si -2.19 -2.19 -0.68", "Si -0.76 -3.48 0.76", "Si -3.48 -0.76 0.76", "Si -0.76 -0.76 3.48"]}, "Bader_charges_and_volumes_in_HSE06": "Zn +0.08 e and 16.5 Å³; Cr +0.68 e and 12.2 Å³", "elastic_dipole_eV": {"HSE06": [6.0, 6.0, 6.0, -0.6, -0.6, 0.6], "DD-r²SCAN": [5.1, 5.1, 5.1, -0.5, -0.5, 0.5], "r²SCAN": [4.3, 4.3, 4.3, -0.4, -0.4, 0.4]}, "relaxation_volume_Å3": {"HSE06": 9.8, "DD-r²SCAN": 8.3, "r²SCAN": 7.2}, "relaxation_volume_with_the_Fermi_level_at_the_conduction_band_Å3": {"HSE06": 12.6, "DD-r²SCAN": 11.0, "r²SCAN": 10.0}, "slopes_of_the_formation_energy": {"meV_per_%_of_biaxial_strain": {"(0 0 1), (0 1 0), (1 0 0)": {"HSE06": -75, "DD-r²SCAN": -65, "r²SCAN": -55}}, "meV_per_%_of_strain_under_uniaxial_stress": {"[1 1 0], [1 0 -1], [0 1 -1]": {"HSE06": -41, "DD-r²SCAN": -35, "r²SCAN": -30}, "[1 -1 0], [0 1 1], [1 0 1]": {"HSE06": -29, "DD-r²SCAN": -26, "r²SCAN": -21}}}}], "levels": [{"transition": "(+1/0)", "above_the_valence_band_eV": {"HSE06": 0.42, "DD-r²SCAN": 0.42, "r²SCAN": 0.3}, "growth_of_its_distance_from_the_valence_band_meV_per_GPa": {"HSE06": 0, "DD-r²SCAN": 0, "r²SCAN": 0}, "growth_of_its_distance_from_the_conduction_band_meV_per_GPa": {"HSE06": -18, "DD-r²SCAN": -17, "r²SCAN": -18}}, {"transition": "(0/-1)", "above_the_valence_band_eV": {"HSE06": 0.89, "DD-r²SCAN": 0.84, "r²SCAN": 0.67}, "growth_of_its_distance_from_the_valence_band_meV_per_GPa": {"HSE06": 0, "DD-r²SCAN": -1, "r²SCAN": -1}, "growth_of_its_distance_from_the_conduction_band_meV_per_GPa": {"HSE06": -18, "DD-r²SCAN": -16, "r²SCAN": -16}}], "agreement_of_the_methods": "Each of the defect's volumes and slopes has 3 methods. Of the 18 that aren't close to zero, they agree on every sign, and their range is a median 25% of the largest size.", "series_in_HSE06": {"hydrostatic_pressure": {"volume_change_%": [-1.5, 0.0, 1.5], "pressure_GPa": [1.52, 0.0, -1.42], "band_gap_eV": [1.109, 1.136, 1.162], "charge_+1": {"change_in_formation_energy_meV": [90, 0, -89], "the_same_at_the_conduction_band_meV": [63, 0, -63], "mean_distance_from_Zn_to_its_4_nearest_Si_Å": [2.462, 2.478, 2.495], "mean_distance_from_Cr_to_its_1_nearest_Zn_Å": [2.446, 2.451, 2.457]}, "charge_0": {"change_in_formation_energy_meV": [90, 0, -89], "mean_distance_from_Zn_to_its_4_nearest_Si_Å": [2.425, 2.439, 2.454], "mean_distance_from_Cr_to_its_1_nearest_Zn_Å": [2.449, 2.454, 2.46]}, "charge_-1": {"change_in_formation_energy_meV": [90, 0, -90], "mean_distance_from_Zn_to_its_4_nearest_Si_Å": [2.391, 2.404, 2.417], "mean_distance_from_Cr_to_its_1_nearest_Zn_Å": [2.472, 2.479, 2.486]}, "(+1/0)_above_the_valence_band_eV": [0.415, 0.415, 0.415], "(0/-1)_above_the_valence_band_eV": [0.886, 0.886, 0.886]}, "biaxial_strain_on_(0 0 1)_unless_another_is_named": {"strain_%": [-2.0, -1.0, 0.0, 1.0, 2.0], "stress_GPa": [-3.92, -1.9, 0.0, 1.8, 3.49], "volume_change_per_unit_strain": 1.26, "band_gap_eV": [0.89, 1.015, 1.136, 0.965, 0.799], "rise_of_the_valence_top_beyond_its_mean_slope_meV": [97, 46, 0, 86, 169], "what_spin–orbit_coupling_would_add_to_that_rise_meV": [0, 0, 0, -14, -16], "charge_+1": {"change_in_formation_energy_meV": [230, 117, 0, 7, 5], "the_same_at_the_conduction_band_meV": [-16, -4, 0, -164, -332], "mean_distance_from_Zn_to_its_4_nearest_Si_Å": [2.452, 2.465, 2.478, 2.492, 2.506], "mean_distance_from_Cr_to_its_1_nearest_Zn_Å": [2.443, 2.448, 2.451, 2.456, 2.461]}, "charge_0": {"plane": ["(0 0 1)", "(0 0 1)", null, "(0 1 0)", "(0 1 0)"], "change_in_formation_energy_meV": [56, 31, 0, -114, -231], "mean_distance_from_Zn_to_its_4_nearest_Si_Å": [2.416, 2.428, 2.439, 2.452, 2.467], "mean_distance_from_Cr_to_its_1_nearest_Zn_Å": [2.448, 2.451, 2.454, 2.46, 2.467]}, "charge_-1": {"change_in_formation_energy_meV": [42, 26, 0, -164, -330], "mean_distance_from_Zn_to_its_4_nearest_Si_Å": [2.383, 2.393, 2.404, 2.415, 2.427], "mean_distance_from_Cr_to_its_1_nearest_Zn_Å": [2.469, 2.474, 2.479, 2.484, 2.489]}, "(+1/0)_above_the_valence_band_eV": [0.242, 0.329, 0.415, 0.294, 0.179], "(0/-1)_above_the_valence_band_eV": [0.872, 0.882, 0.886, 0.837, 0.788]}, "uniaxial_stress_along_[1 1 0]_unless_another_is_named": {"strain_%": [-1.0, 0.0, 1.0], "stress_GPa": [-1.76, 0.0, 1.7], "volume_change_per_unit_strain": 0.59, "band_gap_eV": [1.027, 1.136, 1.048], "rise_of_the_valence_top_beyond_its_mean_slope_meV": [74, 0, 40], "what_spin–orbit_coupling_would_add_to_that_rise_meV": [-13, 0, -5], "charge_+1": {"direction": ["[1 -1 0]", null, "[1 1 0]"], "change_in_formation_energy_meV": [76, 0, -27], "the_same_at_the_conduction_band_meV": [-33, 0, -115], "mean_distance_from_Zn_to_its_4_nearest_Si_Å": [2.473, 2.478, 2.485], "mean_distance_from_Cr_to_its_1_nearest_Zn_Å": [2.454, 2.451, 2.458]}, "charge_0": {"direction": ["[1 -1 0]", null, "[0 1 1]"], "change_in_formation_energy_meV": [-14, 0, -62], "mean_distance_from_Zn_to_its_4_nearest_Si_Å": [2.435, 2.439, 2.447], "mean_distance_from_Cr_to_its_1_nearest_Zn_Å": [2.455, 2.454, 2.46]}, "charge_-1": {"direction": ["[1 -1 0]", null, "[1 1 0]"], "change_in_formation_energy_meV": [-47, 0, -82], "mean_distance_from_Zn_to_its_4_nearest_Si_Å": [2.4, 2.404, 2.411], "mean_distance_from_Cr_to_its_1_nearest_Zn_Å": [2.478, 2.479, 2.483]}, "(+1/0)_above_the_valence_band_eV": [0.325, 0.415, 0.38], "(0/-1)_above_the_valence_band_eV": [0.853, 0.886, 0.866]}}, "run_times": ["HSE06 relaxation and search for lower states of the perfect supercell, in the DFT code (256 atoms): 30 s on one H200.", "HSE06 relaxation and search for lower states, in the DFT code, 3 runs (257 atoms): 45 to 73 s each on one H100.", "HSE06 relaxations and searches for lower states under strain of the perfect supercell, in the DFT code, 3 runs (256 atoms): 59 to 105 s each on one H100.", "HSE06 relaxations and searches for lower states under strain of the perfect supercell, in the DFT code, 3 runs (256 atoms): 61 to 65 s each on one H200.", "HSE06 relaxations and searches for lower states under strain, in the DFT code, 3 runs (257 atoms): 313 to 383 s each on one H100.", "DD-r²SCAN relaxation and search for lower states of the perfect supercell, in the DFT code (256 atoms): 62 s on one H200.", "DD-r²SCAN relaxation and search for lower states, in the DFT code, 3 runs (257 atoms): 82 to 94 s each on one H100.", "r²SCAN relaxation and search for lower states of the perfect supercell, in the DFT code (256 atoms): 229 s on 16 vCPUs (AMD EPYC).", "r²SCAN relaxation and search for lower states, in the DFT code, 3 runs (257 atoms): 651 to 989 s each on 16 vCPUs (AMD EPYC 9755)."]}